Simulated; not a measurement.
{"material": "P6₃/m Sr₃GaN₃(0001) on P4₁2₁2 TeO₂(110)", "family": "junctions of semiconductors and insulators", "design": {"substrate": "TeO2", "film": "Sr3GaN3", "fit": 1}, "method": "One abrupt interface between two stoichiometric slabs in vacuum, at 0 K, with the film strained to the substrate. Each crystal was relaxed beforehand in r²SCAN+rVV10 in VASP. The learned potential PET-MAD ranked its faces and endings, and with D3 chose the arrangement, and but for a ferromagnet set the film's thinning and inner displacements and each slab's far face, which DFT holds as they are. r²SCAN+rVV10 in our DFT code (PAW, 480 eV, dipole correction) relaxed up to 6 Å on each side of the interface, and the same atoms of each slab alone, for up to three pairs of endings. The values are those of the pair with the highest work of separation less what its two cuts cost in the potential. Band edges are those of the unstrained bulk crystals in HSE06, plus any spin–orbit shift from r²SCAN in VASP, lined up by the atoms' potentials in each slab's middle, and followed to the interface along any field there.", "check_against_measurements": {"summary": "The valence offsets were compared with published measurements on 103 pairs, whatever face was measured, and the conduction offsets on 40, many of them derived from measured gaps. They were 0.91 and 0.93 eV off (root mean square). Half of the valence offsets were within 0.38 eV, but 19 missed by over 1 eV, and the worst by 3.9 eV. Sorted afterwards, those with a face that is said to be made neutral by a partly filled plane, or with a warning of a field, did no better than predicting no change, and those with a gap of over 6 eV were about 1.2 eV off. The work and the dipole are unchecked. About a fifth of the library was added after this comparison: most of its magnets, ordered alloys and semimetals, every crystal of over 24 atoms, and those with Pr, Nd or a noble gas.", "properties": {"valence offset": {"bar": "missed, with a mean error in a change of 0.92 eV, against a bar of 0.35 and 1.76 for predicting no change", "least_change_taken_as_resolved": "0.95 eV"}, "conduction offset": {"bar": "missed, with a mean error in a change of 0.70 eV, against a bar of 0.35 and 1.42 for predicting no change", "least_change_taken_as_resolved": "0.95 eV"}}}, "warnings": ["Nothing tests whether the two crystals would react, or whether this interface could be grown. Other faces, endings or oxygen contents can give very different values."], "caution": "Some of these results are doubtful; see the notes after them.", "substrate": {"formula": "TeO2", "space_group": "P4_12_12", "lattice_lengths_A": [4.776, 4.776, 7.6], "face": "(110)", "cells_in_the_ending": 1, "outer_planes_before_relaxing": "O, Te₂ at 0.5 Å, O at 0.8 Å, O₂ at 1.7 Å", "hse06_gap_eV": 4.13, "spin_orbit_coupling_included": true, "bare_ionisation_energy_eV": 6.52, "bare_electron_affinity_eV": 2.39}, "film": {"formula": "Sr3GaN3", "space_group": "P6_3/m", "lattice_lengths_A": [7.549, 7.549, 5.401], "face": "(0001)", "cells_in_the_ending": 1, "outer_planes_before_relaxing": "Sr₃GaN₃, Sr₃GaN₃ at 2.7 Å", "hse06_gap_eV": 1.42, "spin_orbit_coupling_included": true, "bare_ionisation_energy_eV": 4.16, "bare_electron_affinity_eV": 2.74}, "fit": "2 cells of Sr₃GaN₃(0001) on 2 of TeO₂(110), with [11-20] along [001], in 102.7 Å² and 270 atoms; the film is strained by +3.3% and +0.7% in the plane and −1.1% along its normal", "values": {"valence_offset_eV": 1.73, "conduction_offset_eV": -0.97, "work_of_separation_J_per_m2": 1.93, "shortest_distance_across_A": 1.92, "interface_dipole_eV": -0.62, "alignment": "straddling (type I), with the lower conduction edge in Sr₃GaN₃ and the higher valence edge in Sr₃GaN₃"}, "standard_errors": {}, "definitions": {"valence_offset_eV": "The film's valence edge less the substrate's.", "conduction_offset_eV": "The film's conduction edge less the substrate's.", "work_of_separation_J_per_m2": "The energy to part the interface into two relaxed slabs, with the film still strained.", "shortest_distance_across_A": "The shortest distance between an atom of the substrate and one of the film.", "interface_dipole_eV": "How far joining raises the film's levels against the substrate's, from where a common vacuum level puts them."}, "search": ["the learned potential PET-MAD, with D3's dispersion, relaxed 64 placings of 2 pairs of endings, and has a work of separation of 1.84 J/m² for this one", "TeO₂ ends, before relaxing and in one cell of its face, in O, Te₂ at 0.5 Å, O at 0.8 Å, O₂ at 1.7 Å", "Sr₃GaN₃ ends, before relaxing and in one cell of its face, in Sr₃GaN₃, Sr₃GaN₃ at 2.7 Å"], "other_endings": ["in the same DFT with TeO₂ ending in Te₂, O₂ at 0.4 Å, O₂ at 1.3 Å, O₂ at 2.0 Å, which ranks 0.42 J/m² behind: valence offset +1.04 eV, conduction offset −1.67 eV, dipole −0.90 eV and work of separation 1.42 J/m²"], "bonding": "shortest distance across 1.92 Å (N–Te, the film's atom first); contacts within 1.17 times their covalent radii and 0.7 Å of both atoms' shortest: N–Te 3.9 per nm² at 1.92–2.01 Å, Ga–O 1.9 per nm² at 2.02–2.07 Å, Sr–O 14.6 per nm² at 2.43–2.89 Å", "structure": {"cell_A": [[0.0, 7.6, 0.0], [-13.508, 0.0, 0.0], [0.0, 0.0, 57.6]], "symbols": "O Te Te O O O O O O O Te Te Te Te O O O O O O O O Te Te Te Te O O O O O O O O Te Te Te Te O O O O O O O O Te Te Te Te O O O O O O O O Te Te Te Te O O O O O O O Te Te O O Te Te O O O O O O O Te Te Te Te O O O O O O O O Te Te Te Te O O O O O O O O Te Te Te Te O O O O O O O O Te Te Te Te O O O O O O O O Te Te Te Te O O O O O O O Te Te O Sr Sr Sr Ga N N N Sr Sr Sr Ga N N N Sr Sr Sr Ga N N N Sr Sr Sr Ga N N N Sr Sr Sr Ga N N N Sr Sr Sr Ga N N N Sr Sr Sr Ga N N N Sr Sr Sr Ga N N N Sr Sr Sr Ga N N N Sr Sr Sr Ga N N N Sr Sr Sr Ga N N N Sr Sr Sr Ga N N N Sr Sr Sr Ga N N N Sr Sr Sr Ga N N N Sr Sr Sr Ga N N N Sr Sr Sr Ga N N N Sr Sr Sr Ga N N N Sr Sr Sr Ga N N N", "substrate_atoms": 144, "positions_from_the_learned_potential_A": [[-1.62, 2.94, 6.72], [-3.12, 2.23, 7.42], [-7.26, 7.58, 7.53], [-2.41, 0.4, 7.72], [-6.43, 1.21, 8.64], [-0.55, 6.06, 8.59], [-3.83, 5.31, 9.43], [-2.96, 2.48, 9.33], [-5.48, 3.25, 10.2], [-1.4, 4.21, 10.45], [-3.48, 3.94, 10.58], [-6.66, 1.89, 10.72], [-0.21, 5.65, 10.67], [-3.45, 7.56, 10.85], [-1.4, 7.08, 11.08], [-5.5, 0.44, 11.15], [-3.01, 1.36, 12.07], [-3.84, 6.15, 12.06], [-0.38, 5.25, 12.77], [-6.34, 2.4, 12.73], [-2.04, 3.31, 13.69], [-4.71, 4.29, 13.69], [-6.75, 3.8, 13.94], [-3.22, 1.9, 14.09], [-3.53, 5.7, 14.09], [-6.75, 0.0, 14.25], [-4.71, 7.11, 14.5], [-2.04, 0.49, 14.5], [-6.35, 1.41, 15.43], [-0.41, 6.19, 15.43], [-3.78, 5.21, 16.14], [-2.97, 2.39, 16.14], [-5.42, 3.31, 17.06], [-1.34, 4.29, 17.06], [-3.38, 3.8, 17.32], [-6.6, 1.9, 17.47], [-0.15, 5.7, 17.47], [-3.38, 0.0, 17.63], [-1.34, 7.11, 17.88], [-5.42, 0.49, 17.88], [-2.97, 1.41, 18.81], [-3.78, 6.19, 18.81], [-0.41, 5.21, 19.51], [-6.35, 2.39, 19.51], [-2.04, 3.31, 20.44], [-4.71, 4.29, 20.44], [-6.75, 3.8, 20.69], [-3.22, 1.9, 20.85], [-3.53, 5.7, 20.85], [-6.75, 0.0, 21.0], [-4.71, 7.11, 21.26], [-2.04, 0.49, 21.26], [-6.37, 1.45, 22.27], [-0.44, 6.26, 22.33], [-3.66, 5.24, 22.9], [-2.92, 2.45, 22.93], [-5.4, 3.34, 24.06], [-1.25, 4.37, 24.21], [-3.24, 3.87, 24.16], [-6.56, 1.87, 24.21], [-13.47, 5.86, 24.26], [-3.37, 7.5, 24.4], [-1.28, 7.07, 24.88], [-5.32, 0.5, 24.65], [-3.09, 0.78, 26.16], [-3.87, 5.96, 25.34], [-12.99, 5.39, 26.6], [-6.21, 2.3, 27.16], [-3.41, 3.11, 28.07], [-5.08, 3.84, 27.39], [-2.82, 6.83, 27.38], [-4.53, 6.74, 28.24], [-8.37, 2.94, 6.72], [-9.87, 2.23, 7.42], [-0.51, 7.58, 7.53], [-9.16, 0.4, 7.72], [-13.19, 1.21, 8.64], [-7.3, 6.06, 8.59], [-10.59, 5.31, 9.43], [-9.71, 2.48, 9.33], [-12.24, 3.25, 10.2], [-8.15, 4.21, 10.45], [-10.24, 3.94, 10.58], [-13.42, 1.89, 10.72], [-6.97, 5.65, 10.67], [-10.2, 7.56, 10.85], [-8.16, 7.08, 11.08], [-12.25, 0.44, 11.15], [-9.76, 1.36, 12.07], [-10.59, 6.15, 12.06], [-7.13, 5.25, 12.77], [-13.1, 2.4, 12.73], [-8.8, 3.31, 13.69], [-11.47, 4.29, 13.69], [-13.51, 3.8, 13.94], [-9.98, 1.9, 14.09], [-10.29, 5.7, 14.09], [0.0, 0.0, 14.25], [-11.47, 7.11, 14.5], [-8.8, 0.49, 14.5], [-13.1, 1.41, 15.43], [-7.16, 6.19, 15.43], [-10.54, 5.21, 16.14], [-9.72, 2.39, 16.14], [-12.17, 3.31, 17.06], [-8.09, 4.29, 17.06], [-10.13, 3.8, 17.32], [-13.35, 1.9, 17.47], [-6.91, 5.7, 17.47], [-10.13, 0.0, 17.63], [-8.09, 7.11, 17.88], [-12.17, 0.49, 17.88], [-9.72, 1.41, 18.81], [-10.54, 6.19, 18.81], [-7.16, 5.21, 19.51], [-13.1, 2.39, 19.51], [-8.8, 3.31, 20.44], [-11.47, 4.29, 20.44], [0.0, 3.8, 20.69], [-9.98, 1.9, 20.85], [-10.29, 5.7, 20.85], [0.0, 0.0, 21.0], [-11.47, 7.11, 21.26], [-8.8, 0.49, 21.26], [-13.14, 1.48, 22.06], [-7.09, 6.21, 22.23], [-10.57, 5.2, 22.86], [-9.57, 2.46, 22.82], [-12.16, 3.22, 23.58], [-8.14, 4.4, 24.05], [-10.27, 3.72, 24.05], [-13.37, 1.88, 24.26], [-6.94, 5.78, 24.43], [-10.07, 0.09, 24.28], [-7.98, 7.36, 24.59], [-12.28, 0.3, 24.34], [-9.92, 1.65, 25.34], [-10.42, 6.55, 25.69], [-7.32, 5.4, 26.53], [-12.81, 2.26, 26.06], [-12.15, 3.09, 28.35], [-0.16, 3.83, 27.41], [-9.14, 4.75, 27.08], [-9.43, 6.29, 28.21], [-9.69, 0.99, 50.73], [-11.24, 4.94, 50.7], [-7.24, 5.49, 50.73], [-7.13, 2.53, 50.88], [-8.86, 3.4, 50.72], [-7.02, 0.61, 50.71], [-5.51, 3.58, 50.69], [-6.86, 0.38, 48.11], [-5.34, 3.88, 48.11], [-9.18, 3.37, 48.11], [-9.39, 6.35, 48.14], [-7.64, 5.57, 48.13], [-9.59, 0.64, 48.14], [-10.94, 5.22, 48.13], [-9.69, 0.93, 45.45], [-11.17, 4.98, 45.45], [-7.32, 5.51, 45.45], [-7.12, 2.53, 45.45], [-8.87, 3.32, 45.45], [-6.95, 0.64, 45.45], [-5.56, 3.65, 45.45], [-6.82, 0.35, 42.78], [-5.35, 3.9, 42.78], [-9.2, 3.37, 42.78], [-9.4, 6.35, 42.78], [-7.66, 5.56, 42.78], [-9.57, 0.64, 42.78], [-10.96, 5.23, 42.78], [-9.69, 0.93, 40.11], [-11.17, 4.98, 40.11], [-7.32, 5.51, 40.11], [-7.12, 2.53, 40.11], [-8.87, 3.32, 40.11], [-6.95, 0.64, 40.11], [-5.56, 3.65, 40.11], [-6.82, 0.35, 37.44], [-5.35, 3.9, 37.44], [-9.2, 3.37, 37.44], [-9.4, 6.35, 37.44], [-7.66, 5.56, 37.44], [-9.57, 0.64, 37.44], [-10.96, 5.23, 37.44], [-9.69, 0.93, 34.77], [-11.17, 4.98, 34.77], [-7.32, 5.51, 34.76], [-7.12, 2.53, 34.77], [-8.87, 3.32, 34.77], [-6.95, 0.64, 34.77], [-5.56, 3.65, 34.76], [-6.89, 0.26, 32.22], [-5.57, 3.83, 32.0], [-9.15, 3.12, 31.88], [-9.35, 6.17, 32.07], [-7.63, 5.37, 31.99], [-9.52, 0.43, 32.36], [-10.97, 5.08, 32.02], [-10.94, 0.92, 27.51], [-11.2, 5.13, 29.48], [-7.1, 6.42, 29.03], [-7.25, 2.68, 28.94], [-8.89, 3.56, 28.59], [-6.95, 1.29, 30.08], [-5.78, 4.11, 29.21], [-2.94, 4.79, 50.73], [-4.48, 1.14, 50.7], [-0.48, 1.69, 50.73], [-0.38, 6.33, 50.88], [-2.1, 7.2, 50.72], [-0.27, 4.41, 50.71], [-12.26, 7.38, 50.69], [-0.1, 4.18, 48.11], [-12.09, 0.08, 48.11], [-2.43, 7.17, 48.11], [-2.63, 2.55, 48.14], [-0.88, 1.77, 48.13], [-2.84, 4.44, 48.14], [-4.19, 1.42, 48.13], [-2.94, 4.73, 45.45], [-4.41, 1.18, 45.45], [-0.56, 1.71, 45.45], [-0.37, 6.33, 45.45], [-2.11, 7.12, 45.45], [-0.2, 4.44, 45.45], [-12.31, 7.45, 45.45], [-0.07, 4.15, 42.78], [-12.1, 0.1, 42.78], [-2.44, 7.17, 42.78], [-2.64, 2.55, 42.78], [-0.9, 1.76, 42.78], [-2.81, 4.44, 42.78], [-4.2, 1.43, 42.78], [-2.94, 4.73, 40.11], [-4.41, 1.18, 40.11], [-0.56, 1.71, 40.11], [-0.37, 6.33, 40.11], [-2.11, 7.12, 40.11], [-0.2, 4.44, 40.11], [-12.31, 7.45, 40.11], [-0.07, 4.15, 37.44], [-12.1, 0.1, 37.44], [-2.44, 7.17, 37.44], [-2.64, 2.55, 37.44], [-0.9, 1.76, 37.44], [-2.81, 4.44, 37.44], [-4.2, 1.43, 37.44], [-2.94, 4.73, 34.77], [-4.41, 1.18, 34.77], [-0.56, 1.71, 34.76], [-0.37, 6.33, 34.77], [-2.11, 7.12, 34.77], [-0.2, 4.44, 34.77], [-12.31, 7.45, 34.76], [-0.04, 4.25, 32.16], [-11.94, 0.07, 32.09], [-2.39, 7.27, 32.21], [-2.64, 2.65, 32.15], [-0.88, 1.86, 32.13], [-2.86, 4.53, 32.12], [-4.11, 1.47, 32.1], [-3.12, 4.87, 29.71], [-4.49, 1.34, 29.46], [-0.48, 1.84, 29.66], [-0.34, 6.54, 29.17], [-2.04, 7.54, 29.05], [-0.59, 4.69, 29.29], [-12.39, 7.51, 29.58]], "relaxed_positions_A": [[-1.62, 2.94, 6.72], [-3.12, 2.23, 7.42], [-7.26, 7.58, 7.53], [-2.41, 0.4, 7.72], [-6.43, 1.21, 8.64], [-0.55, 6.06, 8.59], [-3.83, 5.31, 9.43], [-2.96, 2.48, 9.33], [-5.48, 3.25, 10.2], [-1.4, 4.21, 10.45], [-3.48, 3.94, 10.58], [-6.66, 1.89, 10.72], [-0.21, 5.65, 10.67], [-3.45, 7.56, 10.85], [-1.4, 7.08, 11.08], [-5.5, 0.44, 11.15], [-3.01, 1.36, 12.07], [-3.84, 6.15, 12.06], [-0.38, 5.25, 12.77], [-6.34, 2.4, 12.73], [-2.04, 3.31, 13.69], [-4.71, 4.29, 13.69], [-6.75, 3.8, 13.94], [-3.22, 1.9, 14.09], [-3.53, 5.7, 14.09], [-6.75, 0.0, 14.25], [-4.71, 7.11, 14.5], [-2.04, 0.49, 14.5], [-6.35, 1.41, 15.43], [-0.41, 6.19, 15.43], [-3.78, 5.21, 16.14], [-2.97, 2.39, 16.14], [-5.42, 3.31, 17.06], [-1.34, 4.29, 17.06], [-3.38, 3.8, 17.32], [-6.6, 1.9, 17.47], [-0.15, 5.7, 17.47], [-3.38, 0.0, 17.63], [-1.34, 7.11, 17.88], [-5.42, 0.49, 17.88], [-2.97, 1.41, 18.81], [-3.78, 6.19, 18.81], [-0.41, 5.21, 19.51], [-6.35, 2.39, 19.51], [-2.04, 3.31, 20.44], [-4.71, 4.29, 20.44], [-6.75, 3.8, 20.69], [-3.22, 1.9, 20.85], [-3.53, 5.7, 20.85], [-6.75, 0.0, 21.0], [-4.71, 7.11, 21.26], [-2.04, 0.49, 21.26], [-6.38, 1.45, 22.29], [-0.39, 6.17, 22.27], [-3.75, 5.21, 22.86], [-3.0, 2.42, 22.91], [-5.47, 3.32, 24.09], [-1.34, 4.39, 24.05], [-3.26, 3.88, 24.11], [-6.63, 1.87, 24.2], [-13.56, 5.88, 24.16], [-3.52, 7.52, 24.38], [-1.39, 7.06, 24.72], [-5.42, 0.52, 24.72], [-3.13, 0.76, 26.13], [-3.95, 5.97, 25.31], [-13.05, 6.22, 27.11], [-6.05, 2.3, 27.21], [-3.18, 3.01, 28.07], [-4.86, 3.77, 27.43], [-2.76, 6.8, 27.3], [-4.42, 6.66, 28.21], [-8.37, 2.94, 6.72], [-9.87, 2.23, 7.42], [-0.51, 7.58, 7.53], [-9.16, 0.4, 7.72], [-13.19, 1.21, 8.64], [-7.3, 6.06, 8.59], [-10.59, 5.31, 9.43], [-9.71, 2.48, 9.33], [-12.24, 3.25, 10.2], [-8.15, 4.21, 10.45], [-10.24, 3.94, 10.58], [-13.42, 1.89, 10.72], [-6.97, 5.65, 10.67], [-10.2, 7.56, 10.85], [-8.16, 7.08, 11.08], [-12.25, 0.44, 11.15], [-9.76, 1.36, 12.07], [-10.59, 6.15, 12.06], [-7.13, 5.25, 12.77], [-13.1, 2.4, 12.73], [-8.8, 3.31, 13.69], [-11.47, 4.29, 13.69], [-13.51, 3.8, 13.94], [-9.98, 1.9, 14.09], [-10.29, 5.7, 14.09], [0.0, 0.0, 14.25], [-11.47, 7.11, 14.5], [-8.8, 0.49, 14.5], [-13.1, 1.41, 15.43], [-7.16, 6.19, 15.43], [-10.54, 5.21, 16.14], [-9.72, 2.39, 16.14], [-12.17, 3.31, 17.06], [-8.09, 4.29, 17.06], [-10.13, 3.8, 17.32], [-13.35, 1.9, 17.47], [-6.91, 5.7, 17.47], [-10.13, 0.0, 17.63], [-8.09, 7.11, 17.88], [-12.17, 0.49, 17.88], [-9.72, 1.41, 18.81], [-10.54, 6.19, 18.81], [-7.16, 5.21, 19.51], [-13.1, 2.39, 19.51], [-8.8, 3.31, 20.44], [-11.47, 4.29, 20.44], [0.0, 3.8, 20.69], [-9.98, 1.9, 20.85], [-10.29, 5.7, 20.85], [0.0, 0.0, 21.0], [-11.47, 7.11, 21.26], [-8.8, 0.49, 21.26], [-13.17, 1.41, 22.13], [-7.11, 6.2, 22.17], [-10.74, 5.06, 22.86], [-9.72, 2.39, 22.85], [-12.24, 3.12, 24.2], [-8.15, 4.34, 23.96], [-10.28, 3.69, 24.1], [-13.48, 1.72, 24.65], [-6.94, 5.66, 24.49], [-10.03, -0.09, 24.22], [-8.03, 7.23, 24.57], [-12.38, 0.18, 24.43], [-9.95, 1.37, 25.39], [-10.46, 6.2, 25.46], [-7.22, 5.3, 26.46], [-13.22, 1.72, 26.54], [-11.44, 3.81, 27.67], [0.31, 4.3, 27.24], [-9.04, 4.57, 27.15], [-9.41, 6.23, 28.02], [-9.51, 1.08, 50.72], [-11.06, 5.03, 50.69], [-7.06, 5.58, 50.72], [-6.95, 2.62, 50.87], [-8.68, 3.49, 50.71], [-6.85, 0.7, 50.69], [-5.33, 3.67, 50.68], [-6.68, 0.47, 48.09], [-5.16, 3.97, 48.1], [-9.0, 3.46, 48.1], [-9.21, 6.44, 48.13], [-7.46, 5.66, 48.12], [-9.42, 0.73, 48.13], [-10.76, 5.31, 48.12], [-9.51, 1.02, 45.44], [-10.99, 5.07, 45.44], [-7.14, 5.6, 45.44], [-6.94, 2.62, 45.44], [-8.69, 3.4, 45.44], [-6.78, 0.73, 45.44], [-5.38, 3.74, 45.44], [-6.65, 0.44, 42.77], [-5.17, 3.98, 42.77], [-9.02, 3.46, 42.77], [-9.22, 6.43, 42.77], [-7.48, 5.65, 42.77], [-9.39, 0.73, 42.77], [-10.78, 5.32, 42.77], [-9.51, 1.02, 40.1], [-10.99, 5.07, 40.1], [-7.14, 5.6, 40.1], [-6.94, 2.62, 40.1], [-8.69, 3.4, 40.1], [-6.78, 0.73, 40.1], [-5.38, 3.74, 40.1], [-6.65, 0.44, 37.42], [-5.17, 3.98, 37.43], [-9.02, 3.46, 37.43], [-9.22, 6.43, 37.42], [-7.48, 5.65, 37.43], [-9.39, 0.73, 37.43], [-10.78, 5.32, 37.43], [-9.51, 1.02, 34.76], [-10.99, 5.07, 34.75], [-7.14, 5.6, 34.75], [-6.94, 2.62, 34.75], [-8.69, 3.4, 34.75], [-6.78, 0.73, 34.76], [-5.38, 3.74, 34.75], [-6.75, 0.33, 32.2], [-5.34, 3.92, 32.01], [-8.95, 3.24, 31.9], [-9.19, 6.26, 32.13], [-7.46, 5.45, 32.02], [-9.36, 0.52, 32.35], [-10.77, 5.12, 32.11], [-11.18, 0.35, 27.25], [-10.97, 5.29, 29.64], [-7.01, 6.29, 29.03], [-7.07, 2.63, 28.98], [-8.55, 3.81, 28.84], [-6.79, 1.13, 29.96], [-5.48, 4.02, 29.27], [-2.76, 4.88, 50.72], [-4.31, 1.23, 50.69], [-0.31, 1.78, 50.72], [-0.2, 6.42, 50.87], [-1.92, 7.29, 50.71], [-0.09, 4.5, 50.69], [-12.09, 7.47, 50.68], [0.07, 4.27, 48.09], [-11.92, 0.17, 48.1], [-2.25, 7.26, 48.1], [-2.46, 2.64, 48.13], [-0.71, 1.86, 48.12], [-2.66, 4.53, 48.13], [-4.01, 1.51, 48.12], [-2.76, 4.82, 45.44], [-4.24, 1.27, 45.44], [-0.39, 1.8, 45.44], [-0.19, 6.42, 45.44], [-1.93, 7.2, 45.44], [-0.02, 4.53, 45.44], [-12.14, 7.54, 45.44], [0.11, 4.24, 42.77], [-11.93, 0.18, 42.77], [-2.27, 7.26, 42.77], [-2.47, 2.63, 42.77], [-0.73, 1.85, 42.77], [-2.63, 4.53, 42.77], [-4.03, 1.52, 42.77], [-2.76, 4.82, 40.1], [-4.24, 1.27, 40.1], [-0.39, 1.8, 40.1], [-0.19, 6.42, 40.1], [-1.93, 7.2, 40.1], [-0.02, 4.53, 40.1], [-12.14, 7.54, 40.1], [0.11, 4.24, 37.42], [-11.93, 0.18, 37.43], [-2.27, 7.26, 37.43], [-2.47, 2.63, 37.42], [-0.73, 1.85, 37.43], [-2.63, 4.53, 37.43], [-4.03, 1.52, 37.43], [-2.76, 4.82, 34.76], [-4.24, 1.27, 34.75], [-0.39, 1.8, 34.75], [-0.19, 6.42, 34.75], [-1.93, 7.2, 34.75], [-0.02, 4.53, 34.76], [-12.14, 7.54, 34.75], [0.14, 4.32, 32.13], [-11.82, 0.28, 32.09], [-2.17, 7.35, 32.16], [-2.44, 2.72, 32.1], [-0.7, 1.94, 32.02], [-2.63, 4.62, 32.09], [-3.93, 1.56, 32.09], [-2.91, 4.85, 29.67], [-4.37, 1.28, 29.46], [-0.48, 1.87, 29.33], [-0.18, 6.54, 29.0], [-1.93, 7.41, 28.99], [-0.27, 4.53, 29.15], [-12.33, 7.54, 29.69]], "largest_force_eV_per_A": 0.059}, "notes_on_the_results": {"known_limit": "An outer plane is only partly filled on TeO₂(110) (which keeps O of a plane of TeO₂). Such a face's bare levels may be far from a real surface's, and so may the line-up where the crystals hardly bond. The comparison with measurements didn't count these among its partly filled polar planes. The crystals have begun to react or mix, which the values include, where atoms have lost at least half of their shortest bonds to their own crystal and are bonded to the other: 2 O of TeO₂ (from Te to Ga), 4 O of TeO₂ (from Te to Sr) and 1 Sr of Sr₃GaN₃ (from N to O). Where a line on other endings gives only their values, their warnings weren't printed. Such an ending may have a field, charge in its bands, next to no gap or rearranged atoms, as about half of those in a test of junctions did.", "warnings": ["The interface has rearranged, moving an atom of O in TeO₂ by 2.2 Å and an atom of Sr in Sr₃GaN₃ by 2.8 Å. The work includes that, and another search could end elsewhere."]}, "run_times": ["structure search with the learned potential PET-MAD and D3 (270 atoms): 1,322 s on 16 vCPUs (AMD EPYC).", "r²SCAN+rVV10 potentials and edges of a bulk crystal in our DFT code, 2 runs (12 to 14 atoms): 5 to 10 s each on 16 vCPUs (AMD EPYC).", "HSE06 band edges of a bulk crystal in our DFT code, 2 runs (12 to 14 atoms): 10 to 19 s each on 16 vCPUs (AMD EPYC).", "r²SCAN+rVV10 relaxation of a slab in our DFT code, 5 runs (126 to 270 atoms): 175 to 3,252 s each on 16 vCPUs (AMD EPYC, Intel Xeon).", "r²SCAN+rVV10 single point of a slab in our DFT code, 2 runs (270 atoms): 301 to 354 s each on 60 vCPUs (AMD EPYC).", "r²SCAN+rVV10 single point of a slab in our DFT code, 3 runs (126 to 144 atoms): 96 to 128 s each on 16 vCPUs (AMD EPYC)."]}